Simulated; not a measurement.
{"formula": "Y2MnGa10", "space_group": "I4/mmm", "property": "orbital make-up of the electronic states", "method": {"name": "r²SCAN, with Löwdin's projections of the states", "program": "our DFT code", "known_error": "In our tests on 61 crystals, our DFT code and VASP agreed within 0.05 eV on a centre and 1 point on a share nine times in ten, but another choice of orbitals often changes a share by 10 to 60% of itself, and typically moves a centre by 0.1 eV, or by 0.3 for an early metal's d and 0.7 for a metal's p."}, "notes": ["Our DFT code projects the states on free atoms' orbitals, made orthogonal by Löwdin's method, and our own script averages over energy, so counts and shares are approximate.", "A shell's centre is the mean energy of the middle 80% of its filled states, over all its element's atoms, and its marks are the means around their 10% and 90% points. Its count includes its share of the bonds, so a formally empty shell has one too.", "Energies are from the Fermi level, and states are counted down to −12 eV, or −17 for Y 4d, Ga 4s and Ga 4p. A shell may have gaps between its marks, so its centre is a mean and needn't be a level. Weight in a distant band can pull a mark far out, and the centre too.", "Densities of states are of both spins, and are converged to about 5%, except beside narrow peaks and in dips. Those at the Fermi level are averaged over about 0.1 eV, so beside a steep edge they take in its tail.", "The rest of the states lies in shells that aren't named, such as most elements' outer s, or in no orbital, as between the atoms. Most metals' empty p shells aren't projected on, so their neighbours' counts and shares take in part of that weight.", "The d shell of Y is wide enough to take in part of the neighbours' states, so its weight in the filled states and at the Fermi level can be too high.", "The remaining notes are on the crystal's structure and ground state.", "r²SCAN can give a metal moments that are too large, or that the real one lacks, and can choose the wrong order."], "caution": "The crystal's structure or ground state is in some doubt; see the notes after the results.", "values": {"filled_shells": {"Y 4d": {"electrons_per_atom": 2.0, "centre_eV": -2.89, "lower_mark_eV": -7.7, "upper_mark_eV": -0.6}, "Mn 3d": {"electrons_per_atom": 5.8, "centre_eV": -2.66, "lower_mark_eV": -4.3, "upper_mark_eV": -1.0}, "Ga 4s": {"electrons_per_atom": 1.0, "centre_eV": -7.05, "lower_mark_eV": -10.6, "upper_mark_eV": -2.3}, "Ga 4p": {"electrons_per_atom": 2.2, "centre_eV": -4.04, "lower_mark_eV": -8.9, "upper_mark_eV": -1.1}}, "states_at_the_fermi_level_per_eV_per_atom": 0.26, "mean_states_per_eV_per_atom_in_ranges_from_the_fermi_level": {"−1.5 to 0 eV": 0.33, "−0.3 to 0 eV": 0.25, "0 to 0.3 eV": 0.24, "0 to 1.5 eV": 0.53}, "shares_at_the_fermi_level_percent": {"Ga 4p": 49, "Y 4d": 21, "Ga 4s": 14, "Mn 3d": 12, "the rest": 4}, "states_at_the_fermi_level_per_eV_per_atom_of_its_element": {"Y 4d": 0.35, "Mn 3d": 0.41, "Ga 4s": 0.048, "Ga 4p": 0.17}}, "structure": {"cell": {"a": 4.192, "c": 27.532}, "sites": [["Y", "4e", 0, 0, 0.14], ["Mn", "2a", 0, 0, 0], ["Ga", "4d", 0, 0.5, 0.25], ["Ga", "4e", 0, 0, 0.3037], ["Ga", "4e", 0, 0, 0.3907], ["Ga", "8g", 0, 0.5, 0.0522]], "relaxed_in": "r²SCAN", "starting_structure": "a guess, made by putting other elements into a known structure and scaling its cell"}, "ground_state": {"method": "r²SCAN", "program": "our DFT code", "energy_above_hull_meV_per_atom": 71, "magnetic_order": "ferromagnetic", "kind_of_order_is_decided_in_this_method": false}, "notes_on_the_results": {"notes": ["Within 1.5 eV of the Fermi level the density of states, per eV and atom and averaged over about 0.1 eV, is highest (0.72) at +1.00 eV. Within 1.5 eV of the Fermi level it is lowest (0.23) at +0.20 eV.", "The remaining notes are on the crystal's structure and ground state.", "The magnetic order is undecided, since the lowest states are too close to rank with confidence."]}, "run_times": {"this_property": ["Our DFT code, r²SCAN single point with density of states (13 atoms, 9×9×9 k-mesh, 16×16×16 k-mesh for the density of states, spin-polarised): 1.9 min on 16 vCPUs (AMD EPYC)."]}}